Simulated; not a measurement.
{"formula": "PoCl6F2", "space_group": "P-1", "property": "band gap", "method": {"name": "HSE06, without phonons or spin–orbit coupling, but for the values that name the coupling", "program": "dft", "known_error": "We have no test against measurement on compounds of Po or At, and in our tests on 56 of Tl, Pb or Bi, HSE06 without spin–orbit coupling missed the measured gap by 0.5 eV on average, and was usually too wide."}, "notes": ["The change that spin–orbit coupling makes to the gap is from HSE06 made self-consistent with it.", "In our tests on 16 gaps under 4 eV, HSE06 with the coupling was 0.2 eV narrower than measured on average, and it can be 1 eV narrower in an ionic crystal.", "The remaining notes are on the crystal's structure and ground state.", "Nearly all the compounds of Po from which the hull is built are copies of like elements' compounds, so a missing competing phase is likelier than usual.", "The ground state's two gaps alone don't show whether spin–orbit coupling has inverted the bands."], "structure": {"cell": {"a": 3.747, "b": 8.098, "c": 7.545, "alpha": 77.85, "beta": 86.06, "gamma": 76.89}, "sites": [["Po", "1a", 0, 0, 0], ["Cl", "2i", 0.0628, 0.5455, 0.3695], ["Cl", "2i", 0.0761, 0.904, 0.6107], ["Cl", "2i", 0.1898, 0.6856, 0.9655], ["F", "2i", 0.4836, 0.0731, 0.8362]], "relaxed_in": "r²SCAN+rVV10", "starting_structure": "a guess, made by putting other elements into another crystal's structure, with its cell estimated from like compounds, by learned potentials and a fit to DFT's volumes"}, "values": {"band_gap_eV": 1.63, "gap_type": "direct", "valence_top_at": "Γ", "conduction_bottom_at": "Γ", "least_direct_gap_eV": 1.63, "band_gap_with_spin_orbit_eV": 1.24, "gap_type_with_spin_orbit": "indirect, but nearly direct", "least_direct_gap_with_spin_orbit_eV": 1.25}, "ground_state": {"method": "r²SCAN+rVV10", "program": "dft", "energy_above_hull_meV_per_atom": 116, "band_gap_eV": 0.86, "band_gap_with_spin_orbit_eV": 0.52, "magnetic_order": "none"}, "run_times": {"this_property": ["HSE06 single point with band energies, 3 runs (9 atoms): from 15 s (20 k-points, bands at 6 k-points) to 34 s (72 k-points, bands at 4 k-points) on 16 vCPUs (Intel Xeon), summing to 74 s.", "HSE06+SOC single point with band energies (9 atoms, 48 k-points, bands at 1 k-point): 9.0 min on 16 vCPUs (Intel Xeon).", "Together these used 2.7 vCPU-hours."]}}